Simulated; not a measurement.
{"material": "Fm-3m GdSb(100) on R-3m NaYS₂(10-14)", "family": "metals on semiconductors and insulators", "design": {"substrate": "NaYS2", "film": "GdSb", "fit": 1}, "method": "One abrupt interface between two stoichiometric slabs in vacuum, at 0 K, with the film strained to the substrate. Indices are on the axes of each space group's standard setting. Each crystal was relaxed beforehand in r²SCAN+rVV10 in VASP. The learned potential PET-MAD ranked its faces and endings, and with D3 chose the arrangement, and but for magnetic metals and some other magnets set the film's thinning and inner displacements and each slab's far face, which DFT holds as they are. r²SCAN+rVV10 in our DFT code (PAW, 480 eV, dipole correction) relaxed up to 6 Å on each side of the interface, and the same atoms of each slab alone, for up to three pairs of endings. The values are those of the pair with the highest work of separation less the cost of its two cuts, which is the potential's less what the bare slabs gain in DFT. Band edges are those of the unstrained bulk crystals in HSE06, plus any spin–orbit shift from r²SCAN in VASP, lined up by the atoms' potentials in each slab's middle, and followed to the interface along any field there.", "check_against_measurements": {"summary": "The barriers were compared with published measurements on 249 pairs, whatever face was measured and with a pair's two barriers related by its measured gap, and were 0.45 eV off for electrons and 0.53 for holes (root mean square), with the largest misses on wide gaps. Their differences between two substrates under one metal beat predicting none, though for electrons only narrowly without the gaps of over 5 eV, but those between two metals on one substrate didn't: they were 0.44 eV off against 0.38, though 70% of those measured at 0.2 eV or more had the right sign. The works were compared with those of 62 pairs, mostly from liquid drops on ceramics or glass and then raised by 28% (the median by which the solid metals' calculated surface energies exceed their liquids' measured surface tensions), and were 0.76 J/m² too high on average, most of all on nitrides, SiC and diamond, and their differences were worse than predicting none (1.04 against 0.54 J/m²). The dipole is unchecked. Where two metals' barriers were calculated to differ by 0.65 eV or more, the measured difference was typically a third of that, so a ranking of metals is the calculation's, and may not hold in real contacts. The 25 electron barriers that were calculated at 0.6 eV or less, with 1.5 eV or more for holes, were 0.5 eV too low on average. About a fifth of the library was added after this comparison: most of its magnets, ordered alloys and semimetals, every crystal of over 24 atoms, and those with Pr, Nd or a noble gas. Eleven electron barriers with those metals, seven of them Cr's, were then 0.77 eV off, or 0.43 without Cr on BN, which was 2.2 eV too low. Three more were stopped unfinished.", "properties": {"electron barrier": {"bar": "missed, with an error in a change of substrate of 0.63 eV, against a bar of 0.40 and 1.31 for predicting no change", "least_change_taken_as_resolved": "0.65 eV"}, "hole barrier": {"bar": "missed, with an error in a change of substrate of 0.80 eV, against a bar of 0.40 and 1.71 for predicting no change", "least_change_taken_as_resolved": "0.8 eV"}}, "failed": {"a barrier's change between two metals on one substrate": "an error of 0.44 eV, against a bar of 0.40 and 0.38 for predicting no change", "work of separation": "an error in a change of 1.04 J/m², against a bar of 0.45 and 0.54 for predicting no change"}}, "known_limit": "Against measurements of liquid metals on crystals with a gap, this method's works of separation did worse than predicting no change. They are those of ideal, clean faces, and can be many times the measured ones, above all on diamond, SiC and nitrides. Where our DFT code holds a lanthanide's 4f shell in the core, it uses pslibrary's PAW files with an added f projector. That projector was set by agreement with VASP, so a repeat in VASP isn't wholly independent. Our DFT code often warns that a k-mesh, which is shifted off Γ, lacks the crystal's symmetry. For 107 bulk crystals with that warning, the HSE06 gaps were within 0.1 eV of VASP's. Its effect on the slabs is untested.", "warnings": ["The 4f electrons of Gd are held in the core, as for a trivalent atom, by pslibrary's PAW files with an added f projector that was set by agreement with VASP.", "Nothing tests how far the two crystals would react in time, or whether this interface could be grown. Other faces, endings or oxygen contents can give very different values."], "caution": "Some of these results are doubtful; see the notes after them.", "substrate": {"formula": "NaYS2", "space_group": "R-3m", "lattice_lengths_A": [3.959, 3.959, 19.667], "face": "(10-14)", "cells_in_the_ending": 1, "outer_planes_before_relaxing": "NaYS₂, NaYS₂ at 2.9 Å", "on_the_relaxed_bare_face": "each element's outermost atom lies at a depth of 0.0 Å for S, 0.1 Å for Na and 0.3 Å for Y", "hse06_gap_eV": 3.18, "r2scan_rvv10_gap_without_spin_orbit_coupling_eV": 2.63, "spin_orbit_coupling_included": true, "bare_ionisation_energy_eV": 5.79, "bare_electron_affinity_eV": 2.6}, "film": {"formula": "GdSb", "space_group": "Fm-3m", "lattice_lengths_A": [6.228, 6.228, 6.228], "face": "(100)", "cells_in_the_ending": 1, "outer_planes_before_relaxing": "GdSb, GdSb at 3.1 Å", "on_the_relaxed_bare_face": "each element's outermost atom lies at a depth of 0.0 Å for Sb and 0.2 Å for Gd", "note": "The lattice lengths are the unstrained crystal's, and the bare levels the strained film's.", "bare_work_function_eV": 4.1}, "fit": "8 cells of GdSb(100) on 5 of NaYS₂(10-14), with [011] along [3-2-1-1], in 158.2 Å² and 204 atoms; the film is strained by +1.5% and +0.5% in the plane and +0.0% along its normal", "values": {"electron_barrier_eV": 1.02, "hole_barrier_eV": 2.16, "work_of_separation_J_per_m2": 0.49, "shortest_distance_across_A": 2.95, "interface_dipole_eV": 0.48}, "standard_errors": {}, "definitions": {"electron_barrier_eV": "The substrate's conduction edge less the Fermi level.", "hole_barrier_eV": "The Fermi level less the substrate's valence edge.", "work_of_separation_J_per_m2": "The energy to part the interface into two relaxed slabs, with the film still strained.", "shortest_distance_across_A": "The shortest distance between an atom of the substrate and one of the film.", "interface_dipole_eV": "How far joining raises the film's levels against the substrate's, from where a common vacuum level puts them."}, "search": ["the learned potential PET-MAD, with D3's dispersion, relaxed 32 placings, and has a work of separation of 0.54 J/m² for this one", "NaYS₂ ends, before relaxing and in one cell of its face, in NaYS₂, NaYS₂ at 2.9 Å", "GdSb ends, before relaxing and in one cell of its face, in GdSb, GdSb at 3.1 Å", "the potential has no spin, and was given Y in place of Gd"], "other_endings": [], "bonding": "shortest distance across 2.95 Å (Gd–S, the film's atom first); contacts within 1.17 times their covalent radii and 0.7 Å of both atoms' shortest: Gd–S 3.2 per nm² at 2.95–3.27 Å, Sb–Y 2.5 per nm² at 3.13–3.79 Å, Sb–Na 0.6 per nm² at 3.21 Å, Gd–Na 1.9 per nm² at 3.63–3.74 Å, Gd–Y 2.5 per nm² at 3.64–3.88 Å", "structure": {"cell_A": [[3.959, 7.992, 0.0], [-15.835, 7.992, 0.0], [0.0, 0.0, 43.2]], "symbols": "S Na Y S S Na Y S S Na Y S S Na Y S S Na Y S S Na Y S S Na Y S S Na Y S S Na Y S S Na Y S S Na Y S S Na Y S S Na Y S S Na Y S S Na Y S S Na Y S S Na Y S S Na Y S S Na Y S S Na Y S S Na Y S S Na Y S S Na Y S S Na Y S S Na Y S S Na Y S S Na Y S S Na Y S S Na Y S S Na Y S S Na Y S S Na Y S S Na Y S S Na Y S S Na Y S Gd Sb Gd Sb Gd Sb Gd Sb Gd Sb Gd Sb Gd Sb Gd Sb Gd Sb Gd Sb Gd Sb Gd Sb Gd Sb Gd Sb Gd Sb Gd Sb Gd Sb Gd Sb Gd Sb Gd Sb Gd Sb Gd Sb Gd Sb Gd Sb Gd Sb Gd Sb Gd Sb Gd Sb Gd Sb Gd Sb Gd Sb Gd Sb", "substrate_atoms": 140, "positions_from_the_learned_potential_A": [[-9.89, 14.34, 6.84], [-7.91, 12.24, 6.96], [-7.92, 8.12, 7.12], [-9.9, 10.04, 7.04], [-7.92, 8.28, 9.76], [-9.9, 14.16, 9.76], [-9.9, 10.2, 9.77], [-7.92, 12.08, 9.86], [-9.9, 10.24, 12.53], [-7.92, 8.14, 12.6], [-7.92, 12.14, 12.6], [-9.9, 14.03, 12.67], [-7.92, 12.2, 15.34], [-9.9, 10.1, 15.41], [-9.9, 14.1, 15.41], [-7.92, 8.0, 15.48], [-9.9, 14.16, 18.15], [-7.92, 12.06, 18.23], [-7.92, 8.07, 18.23], [-9.9, 9.96, 18.3], [-7.86, 8.13, 20.97], [-9.92, 14.05, 21.01], [-9.89, 9.99, 21.01], [-7.97, 11.98, 21.09], [-9.91, 10.03, 23.7], [-11.82, 7.92, 23.88], [-11.91, 12.13, 23.68], [-10.03, 14.01, 24.1], [-9.89, 6.35, 6.84], [-7.91, 4.25, 6.96], [-3.96, 8.12, 7.12], [-5.94, 10.04, 7.04], [-3.96, 8.28, 9.76], [-9.9, 6.17, 9.76], [-5.94, 10.2, 9.77], [-7.92, 4.09, 9.86], [-5.94, 10.24, 12.53], [-3.96, 8.14, 12.6], [-7.92, 4.14, 12.6], [-9.9, 6.04, 12.67], [-7.92, 4.21, 15.34], [-5.94, 10.1, 15.41], [-9.9, 6.11, 15.41], [-3.96, 8.0, 15.48], [-9.9, 6.17, 18.15], [-7.92, 4.07, 18.23], [-3.96, 8.07, 18.23], [-5.94, 9.96, 18.3], [-3.94, 8.2, 21.0], [-9.92, 6.05, 21.04], [-5.93, 10.12, 21.0], [-7.88, 4.05, 21.18], [-5.97, 10.3, 23.64], [-7.7, 8.04, 23.73], [-8.09, 11.99, 23.76], [-10.1, 5.77, 24.24], [-5.94, 6.35, 6.84], [-3.96, 4.25, 6.96], [0.0, 8.12, 7.12], [-1.98, 10.04, 7.04], [0.0, 8.28, 9.76], [-5.94, 6.17, 9.76], [-1.98, 10.2, 9.77], [-3.96, 4.09, 9.86], [-1.98, 10.24, 12.53], [-0.0, 8.14, 12.6], [-3.96, 4.14, 12.6], [-5.94, 6.04, 12.67], [-3.96, 4.21, 15.34], [-1.98, 10.1, 15.41], [-5.94, 6.11, 15.41], [-0.0, 8.0, 15.48], [-5.94, 6.17, 18.15], [-3.96, 4.07, 18.23], [-0.0, 8.07, 18.23], [-1.98, 9.96, 18.3], [-0.11, 8.11, 20.98], [-5.83, 6.08, 21.1], [-1.99, 10.08, 21.06], [-3.93, 3.9, 21.24], [-2.14, 10.26, 24.05], [-4.03, 8.25, 23.83], [-7.96, 4.25, 23.88], [-5.62, 6.01, 24.13], [1.98, 6.35, 6.84], [-11.87, 12.24, 6.96], [-11.87, 8.12, 7.12], [-13.86, 10.04, 7.04], [-11.88, 8.28, 9.76], [1.98, 6.17, 9.76], [-13.86, 10.2, 9.77], [-11.88, 12.08, 9.86], [-13.86, 10.24, 12.53], [-11.88, 8.14, 12.6], [-11.88, 12.14, 12.6], [1.98, 6.04, 12.67], [-11.88, 12.2, 15.34], [-13.86, 10.1, 15.41], [1.98, 6.11, 15.41], [-11.88, 8.0, 15.48], [1.98, 6.17, 18.15], [-11.88, 12.06, 18.23], [-11.88, 8.07, 18.23], [-13.86, 9.96, 18.3], [-11.86, 8.08, 20.97], [1.94, 5.96, 20.87], [-13.81, 9.96, 21.02], [-11.85, 11.89, 21.03], [-13.6, 10.05, 23.84], [3.77, 7.85, 23.76], [0.15, 3.72, 23.78], [1.88, 5.75, 23.5], [-1.98, 6.35, 6.84], [0.0, 4.25, 6.96], [0.0, 0.13, 7.12], [-1.98, 2.05, 7.04], [0.0, 0.29, 9.76], [-1.98, 6.17, 9.76], [-1.98, 2.21, 9.77], [-0.0, 4.09, 9.86], [-1.98, 2.25, 12.53], [-0.0, 0.15, 12.6], [-0.0, 4.14, 12.6], [-1.98, 6.04, 12.67], [-0.0, 4.21, 15.34], [-1.98, 2.11, 15.41], [-1.98, 6.11, 15.41], [-0.0, 0.01, 15.48], [-1.98, 6.17, 18.15], [-0.0, 4.07, 18.23], [-0.0, 0.07, 18.23], [-1.98, 1.97, 18.3], [0.01, 0.1, 20.96], [-1.96, 5.96, 21.05], [-2.02, 1.93, 21.07], [-0.04, 3.78, 21.11], [-2.08, 1.84, 23.81], [-0.12, 7.71, 23.78], [-3.86, 3.91, 24.01], [-1.71, 5.46, 24.39], [-5.65, 9.61, 36.12], [-8.62, 8.61, 36.36], [-8.61, 8.61, 33.22], [-5.65, 9.62, 33.15], [-5.62, 9.59, 30.08], [-8.62, 8.62, 30.2], [-8.64, 8.64, 27.26], [-5.66, 9.57, 27.0], [-1.69, 7.61, 36.12], [-4.66, 6.62, 36.36], [-4.65, 6.62, 33.22], [-1.69, 7.62, 33.15], [-1.7, 7.63, 30.09], [-4.66, 6.61, 30.09], [-4.78, 6.57, 26.93], [-1.67, 7.7, 27.05], [2.27, 5.62, 36.12], [-0.7, 4.62, 36.36], [-0.7, 4.62, 33.22], [2.27, 5.62, 33.15], [2.29, 5.62, 30.05], [-0.7, 4.64, 30.15], [-0.84, 4.79, 27.1], [2.3, 5.58, 26.92], [-9.61, 11.61, 36.12], [-12.58, 10.61, 36.36], [-12.57, 10.61, 33.22], [-9.61, 11.61, 33.15], [-9.59, 11.67, 30.05], [-12.57, 10.63, 30.14], [-12.65, 10.57, 27.13], [-9.52, 11.59, 26.96], [-7.63, 5.62, 36.12], [-6.64, 12.61, 36.36], [-6.63, 12.61, 33.22], [-7.63, 5.62, 33.15], [-7.61, 5.58, 30.09], [-6.63, 12.62, 30.15], [-6.57, 12.7, 27.1], [-7.65, 5.55, 27.04], [-3.67, 3.62, 36.12], [-2.68, 10.61, 36.36], [-2.68, 10.61, 33.22], [-3.67, 3.62, 33.15], [-3.68, 3.64, 30.1], [-2.68, 10.61, 30.15], [-2.67, 10.5, 27.06], [-3.73, 3.61, 27.09], [0.29, 1.62, 36.12], [1.28, 8.61, 36.36], [1.28, 8.61, 33.22], [0.29, 1.62, 33.15], [0.28, 1.65, 30.03], [1.29, 8.62, 30.12], [1.34, 8.65, 27.09], [0.24, 1.71, 26.92], [-11.59, 7.61, 36.12], [-10.6, 14.61, 36.36], [-10.59, 14.61, 33.22], [-11.59, 7.62, 33.15], [-11.62, 7.61, 30.09], [-10.61, 14.64, 30.07], [-10.5, 14.53, 26.88], [-11.58, 7.69, 27.06]], "relaxed_positions_A": [[-9.89, 14.34, 6.84], [-7.91, 12.24, 6.96], [-7.92, 8.12, 7.12], [-9.9, 10.04, 7.04], [-7.92, 8.28, 9.76], [-9.9, 14.16, 9.76], [-9.9, 10.2, 9.77], [-7.92, 12.08, 9.86], [-9.9, 10.24, 12.53], [-7.92, 8.14, 12.6], [-7.92, 12.14, 12.6], [-9.9, 14.03, 12.67], [-7.92, 12.2, 15.34], [-9.9, 10.1, 15.41], [-9.9, 14.1, 15.41], [-7.92, 8.0, 15.48], [-9.9, 14.16, 18.15], [-7.92, 12.06, 18.23], [-7.92, 8.07, 18.23], [-9.9, 9.96, 18.3], [-7.87, 8.13, 20.96], [-9.92, 14.04, 21.05], [-9.89, 10.0, 21.03], [-7.96, 11.97, 21.08], [-9.89, 10.04, 23.7], [-11.81, 7.94, 23.91], [-11.9, 12.14, 23.73], [-10.0, 14.0, 24.09], [-9.89, 6.35, 6.84], [-7.91, 4.25, 6.96], [-3.96, 8.12, 7.12], [-5.94, 10.04, 7.04], [-3.96, 8.28, 9.76], [-9.9, 6.17, 9.76], [-5.94, 10.2, 9.77], [-7.92, 4.09, 9.86], [-5.94, 10.24, 12.53], [-3.96, 8.14, 12.6], [-7.92, 4.14, 12.6], [-9.9, 6.04, 12.67], [-7.92, 4.21, 15.34], [-5.94, 10.1, 15.41], [-9.9, 6.11, 15.41], [-3.96, 8.0, 15.48], [-9.9, 6.17, 18.15], [-7.92, 4.07, 18.23], [-3.96, 8.07, 18.23], [-5.94, 9.96, 18.3], [-3.94, 8.18, 20.99], [-9.91, 6.05, 21.09], [-5.93, 10.11, 21.02], [-7.87, 4.04, 21.16], [-5.96, 10.27, 23.64], [-7.72, 8.01, 23.75], [-8.05, 12.0, 23.78], [-10.06, 5.8, 24.14], [-5.94, 6.35, 6.84], [-3.96, 4.25, 6.96], [0.0, 8.12, 7.12], [-1.98, 10.04, 7.04], [0.0, 8.28, 9.76], [-5.94, 6.17, 9.76], [-1.98, 10.2, 9.77], [-3.96, 4.09, 9.86], [-1.98, 10.24, 12.53], [0.0, 8.14, 12.6], [-3.96, 4.14, 12.6], [-5.94, 6.04, 12.67], [-3.96, 4.21, 15.34], [-1.98, 10.1, 15.41], [-5.94, 6.11, 15.41], [0.0, 8.0, 15.48], [-5.94, 6.17, 18.15], [-3.96, 4.07, 18.23], [0.0, 8.07, 18.23], [-1.98, 9.96, 18.3], [-0.09, 8.11, 20.96], [-5.83, 6.06, 21.12], [-1.99, 10.08, 21.09], [-3.93, 3.9, 21.21], [-2.12, 10.23, 23.98], [-3.98, 8.18, 23.85], [-7.94, 4.22, 23.89], [-5.65, 5.98, 24.1], [1.98, 6.35, 6.84], [-11.87, 12.24, 6.96], [-11.87, 8.12, 7.12], [-13.86, 10.04, 7.04], [-11.88, 8.28, 9.76], [1.98, 6.17, 9.76], [-13.86, 10.2, 9.77], [-11.88, 12.08, 9.86], [-13.86, 10.24, 12.53], [-11.88, 8.14, 12.6], [-11.88, 12.14, 12.6], [1.98, 6.04, 12.67], [-11.88, 12.2, 15.34], [-13.86, 10.1, 15.41], [1.98, 6.11, 15.41], [-11.88, 8.0, 15.48], [1.98, 6.17, 18.15], [-11.88, 12.06, 18.23], [-11.88, 8.07, 18.23], [-13.86, 9.96, 18.3], [-11.86, 8.09, 20.95], [1.95, 5.97, 20.89], [-13.81, 9.97, 21.04], [-11.84, 11.9, 21.05], [-13.62, 10.06, 23.82], [3.82, 7.9, 23.79], [0.16, 3.79, 23.79], [1.91, 5.79, 23.51], [-1.98, 6.35, 6.84], [0.0, 4.25, 6.96], [0.0, 0.13, 7.12], [-1.98, 2.05, 7.04], [0.0, 0.29, 9.76], [-1.98, 6.17, 9.76], [-1.98, 2.21, 9.77], [-0.0, 4.09, 9.86], [-1.98, 2.25, 12.53], [0.0, 0.15, 12.6], [0.0, 4.14, 12.6], [-1.98, 6.04, 12.67], [0.0, 4.21, 15.34], [-1.98, 2.11, 15.41], [-1.98, 6.11, 15.41], [0.0, 0.01, 15.48], [-1.98, 6.17, 18.15], [0.0, 4.07, 18.23], [0.0, 0.07, 18.23], [-1.98, 1.97, 18.3], [0.02, 0.11, 20.95], [-1.96, 5.96, 21.12], [-2.01, 1.95, 21.08], [-0.02, 3.8, 21.12], [-2.05, 1.87, 23.8], [-0.1, 7.74, 23.8], [-3.86, 3.92, 24.0], [-1.75, 5.52, 24.29], [-5.68, 9.62, 36.23], [-8.65, 8.62, 36.47], [-8.64, 8.62, 33.33], [-5.68, 9.62, 33.25], [-5.66, 9.6, 30.17], [-8.64, 8.62, 30.25], [-8.67, 8.64, 27.28], [-5.69, 9.59, 27.03], [-1.72, 7.62, 36.23], [-4.69, 6.62, 36.47], [-4.69, 6.62, 33.33], [-1.72, 7.62, 33.25], [-1.73, 7.62, 30.16], [-4.7, 6.61, 30.17], [-4.79, 6.58, 27.01], [-1.71, 7.68, 27.06], [2.24, 5.62, 36.23], [-0.73, 4.62, 36.47], [-0.73, 4.62, 33.33], [2.24, 5.63, 33.25], [2.26, 5.62, 30.14], [-0.73, 4.64, 30.21], [-0.84, 4.74, 27.16], [2.25, 5.57, 26.94], [-9.64, 11.62, 36.23], [-12.61, 10.62, 36.47], [-12.6, 10.62, 33.33], [-9.64, 11.62, 33.25], [-9.63, 11.65, 30.16], [-12.6, 10.63, 30.21], [-12.67, 10.57, 27.18], [-9.57, 11.59, 26.98], [-7.66, 5.62, 36.23], [-6.67, 12.62, 36.47], [-6.67, 12.62, 33.33], [-7.66, 5.63, 33.25], [-7.64, 5.59, 30.17], [-6.67, 12.61, 30.22], [-6.61, 12.68, 27.18], [-7.68, 5.56, 27.06], [-3.7, 3.63, 36.23], [-2.71, 10.62, 36.47], [-2.71, 10.62, 33.33], [-3.7, 3.63, 33.25], [-3.71, 3.64, 30.18], [-2.71, 10.61, 30.21], [-2.69, 10.52, 27.13], [-3.74, 3.61, 27.1], [0.26, 1.63, 36.23], [1.25, 8.62, 36.47], [1.25, 8.62, 33.33], [0.26, 1.63, 33.25], [0.26, 1.63, 30.13], [1.26, 8.62, 30.19], [1.29, 8.65, 27.15], [0.22, 1.7, 26.95], [-11.62, 7.62, 36.23], [-10.63, 14.61, 36.47], [-10.62, 14.61, 33.33], [-11.62, 7.62, 33.25], [-11.64, 7.62, 30.17], [-10.63, 14.62, 30.14], [-10.54, 14.55, 26.94], [-11.59, 7.67, 27.1]], "largest_force_eV_per_A": 0.065}, "notes_on_the_results": {"warnings": ["GdSb has few states at its Fermi level, which its faces, strain or doping can therefore move, and it's calculated without spin–orbit coupling."]}, "run_times": ["structure search with the learned potential PET-MAD and D3 (204 atoms): 235 s on 16 vCPUs (AMD EPYC).", "r²SCAN+rVV10 potentials and edges of a bulk crystal in our DFT code (4 atoms): 6 s on 16 vCPUs (AMD EPYC).", "HSE06 band edges of a bulk crystal in our DFT code (4 atoms): 6 s on 16 vCPUs (AMD EPYC).", "r²SCAN+rVV10 relaxation of a slab in our DFT code, 3 runs (64 to 204 atoms): 276 to 3,797 s each on 16 vCPUs (AMD EPYC, Intel Xeon).", "r²SCAN+rVV10 single point of a slab in our DFT code (204 atoms): 2,402 s on 60 vCPUs (AMD EPYC).", "r²SCAN+rVV10 relaxation of a slab in our DFT code (140 atoms): 105 s on 16 vCPUs (Intel Xeon).", "r²SCAN+rVV10 single point of a slab in our DFT code (140 atoms): 693 s on 16 vCPUs (Intel Xeon).", "r²SCAN+rVV10 single point of a slab in our DFT code (64 atoms): 378 s on 16 vCPUs (Intel Xeon)."]}